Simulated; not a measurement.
{"material": "P-3m1 PtTe₂(0001) on R-3c AlF₃(01-12)", "family": "metals on semiconductors and insulators", "design": {"substrate": "AlF3", "film": "PtTe2", "fit": 1}, "method": "One abrupt interface between two stoichiometric slabs in vacuum, at 0 K, with the film strained to the substrate. Indices are on the axes of each space group's standard setting. Each crystal was relaxed beforehand in r²SCAN+rVV10 in VASP. The learned potential PET-MAD ranked its faces and endings, and with D3 chose the arrangement, and but for magnetic metals and some other magnets set the film's thinning and inner displacements and each slab's far face, which DFT holds as they are. r²SCAN+rVV10 in our DFT code (PAW, 480 eV, dipole correction) relaxed up to 6 Å on each side of the interface, and the same atoms of each slab alone, for up to three pairs of endings. The values are those of the pair with the highest work of separation less the cost of its two cuts, which is the potential's less what the bare slabs gain in DFT. Band edges are those of the unstrained bulk crystals in HSE06, plus any spin–orbit shift from r²SCAN in VASP, lined up by the atoms' potentials in each slab's middle, and followed to the interface along any field there.", "check_against_measurements": {"summary": "The barriers were compared with published measurements on 249 pairs, whatever face was measured and with a pair's two barriers related by its measured gap, and were 0.45 eV off for electrons and 0.53 for holes (root mean square), with the largest misses on wide gaps. Their differences between two substrates under one metal beat predicting none, though for electrons only narrowly without the gaps of over 5 eV, but those between two metals on one substrate didn't: they were 0.44 eV off against 0.38, though 70% of those measured at 0.2 eV or more had the right sign. The works were compared with those of 62 pairs, mostly from liquid drops on ceramics or glass and then raised by 28% (the median by which the solid metals' calculated surface energies exceed their liquids' measured surface tensions), and were 0.76 J/m² too high on average, most of all on nitrides, SiC and diamond, and their differences were worse than predicting none (1.04 against 0.54 J/m²). The dipole is unchecked. Where two metals' barriers were calculated to differ by 0.65 eV or more, the measured difference was typically a third of that, so a ranking of metals is the calculation's, and may not hold in real contacts. The 25 electron barriers that were calculated at 0.6 eV or less, with 1.5 eV or more for holes, were 0.5 eV too low on average. About a fifth of the library was added after this comparison: most of its magnets, ordered alloys and semimetals, every crystal of over 24 atoms, and those with Pr, Nd or a noble gas. Eleven electron barriers with those metals, seven of them Cr's, were then 0.77 eV off, or 0.43 without Cr on BN, which was 2.2 eV too low. Three more were stopped unfinished.", "properties": {"electron barrier": {"bar": "missed, with an error in a change of substrate of 0.63 eV, against a bar of 0.40 and 1.31 for predicting no change", "least_change_taken_as_resolved": "0.65 eV"}, "hole barrier": {"bar": "missed, with an error in a change of substrate of 0.80 eV, against a bar of 0.40 and 1.71 for predicting no change", "least_change_taken_as_resolved": "0.8 eV"}}, "failed": {"a barrier's change between two metals on one substrate": "an error of 0.44 eV, against a bar of 0.40 and 0.38 for predicting no change", "work of separation": "an error in a change of 1.04 J/m², against a bar of 0.45 and 0.54 for predicting no change"}}, "known_limit": "Against measurements of liquid metals on crystals with a gap, this method's works of separation did worse than predicting no change. They are those of ideal, clean faces, and can be many times the measured ones, above all on diamond, SiC and nitrides. Our DFT code often warns that a k-mesh, which is shifted off Γ, lacks the crystal's symmetry. For 107 bulk crystals with that warning, the HSE06 gaps were within 0.1 eV of VASP's. Its effect on the slabs is untested.", "warnings": ["Nothing tests how far the two crystals would react in time, or whether this interface could be grown. Other faces, endings or oxygen contents can give very different values."], "caution": "Some of these results are doubtful; see the notes after them.", "substrate": {"formula": "AlF3", "space_group": "R-3c", "lattice_lengths_A": [4.795, 4.795, 12.48], "face": "(01-12)", "cells_in_the_ending": 1, "outer_planes_before_relaxing": "F, F₂ at 1.4 Å, Al₂ at 1.7 Å, F₂ at 2.1 Å (the cut goes through a plane of F₂, and leaves it partly filled, with F)", "on_the_relaxed_bare_face": "each element's outermost atom lies at a depth of 0.0 Å for F and 1.6 Å for Al", "hse06_gap_eV": 10.75, "r2scan_rvv10_gap_without_spin_orbit_coupling_eV": 9.22, "spin_orbit_coupling_included": false, "bare_ionisation_energy_eV": 13.57, "bare_electron_affinity_eV": 2.82}, "film": {"formula": "PtTe2", "space_group": "P-3m1", "lattice_lengths_A": [4.042, 4.042, 5.304], "face": "(0001)", "cells_in_the_ending": 1, "outer_planes_before_relaxing": "Te, Pt at 1.4 Å, Te at 2.7 Å", "on_the_relaxed_bare_face": "each element's outermost atom lies at a depth of 0.0 Å for Te and 1.4 Å for Pt", "note": "The lattice lengths are the unstrained crystal's, and the bare levels the strained film's.", "bare_work_function_eV": 4.5}, "fit": "5 cells of PtTe₂(0001) on 3 of AlF₃(01-12), with [1-100] along [20-2-1], in 71.9 Å² and 189 atoms; the film is strained by +3.7% and −2.0% in the plane and −0.8% along its normal", "values": {"electron_barrier_eV": 2.0, "hole_barrier_eV": 8.74, "work_of_separation_J_per_m2": 0.24, "shortest_distance_across_A": 3.0, "interface_dipole_eV": -0.32}, "standard_errors": {}, "definitions": {"electron_barrier_eV": "The substrate's conduction edge less the Fermi level.", "hole_barrier_eV": "The Fermi level less the substrate's valence edge.", "work_of_separation_J_per_m2": "The energy to part the interface into two relaxed slabs, with the film still strained.", "shortest_distance_across_A": "The shortest distance between an atom of the substrate and one of the film.", "interface_dipole_eV": "How far joining raises the film's levels against the substrate's, from where a common vacuum level puts them."}, "search": ["the learned potential PET-MAD, with D3's dispersion, relaxed 32 placings, and has a work of separation of 0.34 J/m² for this one", "AlF₃ ends, before relaxing and in one cell of its face, in F, F₂ at 1.4 Å, Al₂ at 1.7 Å, F₂ at 2.1 Å (the cut goes through a plane of F₂, and leaves it partly filled, with F)", "PtTe₂ ends, before relaxing and in one cell of its face, in Te, Pt at 1.4 Å, Te at 2.7 Å"], "other_endings": [], "bonding": "shortest distance across 3.00 Å (Te–F, the film's atom first); contacts within 1.17 times their covalent radii and 0.7 Å of both atoms' shortest: none", "structure": {"cell_A": [[4.795, 4.997, 0.0], [-9.59, 4.997, 0.0], [0.0, 0.0, 50.4]], "symbols": "F F F Al Al F F F F F F Al Al F F F F F F Al Al F F F F F F Al Al F F F F F F Al Al F F F F F F Al Al F F F F F F Al Al F F F F F F Al Al F F F F F F Al Al F F F F F F Al Al F F F F F F Al Al F F F F F F Al Al F F F F F F Al Al F F F F F F Al Al F F F F F F Al Al F F F F F F Al Al F F F F F F Al Al F F F F F F Al Al F F F Te Pt Te Te Pt Te Te Pt Te Te Pt Te Te Pt Te Te Pt Te Te Pt Te Te Pt Te Te Pt Te Te Pt Te Te Pt Te Te Pt Te Te Pt Te Te Pt Te Te Pt Te", "substrate_atoms": 144, "positions_from_the_learned_potential_A": [[-0.48, 6.12, 6.93], [-3.28, 7.04, 8.31], [-8.48, 4.5, 8.26], [0.03, 5.98, 8.51], [-2.4, 8.46, 8.86], [-6.16, 4.88, 8.97], [-0.94, 7.48, 9.02], [-2.94, 8.39, 10.5], [-4.33, 5.88, 10.36], [-5.76, 4.3, 11.8], [-1.44, 6.81, 11.81], [-2.39, 8.29, 12.2], [0.01, 5.79, 12.12], [-3.84, 7.27, 12.52], [-8.15, 4.77, 12.52], [-0.48, 5.69, 13.9], [-1.91, 8.19, 13.9], [-3.35, 6.61, 15.28], [-3.84, 9.11, 15.28], [-0.0, 5.59, 15.63], [-2.4, 8.09, 15.63], [-6.24, 4.57, 15.98], [-0.96, 7.07, 15.98], [-2.88, 7.99, 17.36], [-4.31, 5.49, 17.36], [-5.75, 3.91, 18.74], [-1.44, 6.41, 18.74], [-2.4, 7.89, 19.09], [-0.0, 5.39, 19.09], [-3.84, 6.87, 19.44], [-8.15, 4.38, 19.44], [-0.48, 5.29, 20.82], [-1.91, 7.79, 20.82], [-3.32, 6.2, 22.19], [-3.82, 8.69, 22.21], [0.02, 5.19, 22.49], [-2.37, 7.69, 22.55], [-6.2, 4.17, 22.93], [-0.93, 6.66, 22.93], [-2.86, 7.59, 24.34], [-4.2, 5.12, 24.22], [-5.77, 3.6, 25.63], [-1.44, 5.98, 25.68], [-2.39, 7.51, 26.11], [-4.74, 5.01, 25.84], [-3.85, 6.42, 26.44], [-3.45, 8.98, 26.44], [-1.81, 7.48, 27.7], [-5.28, 6.12, 6.93], [1.52, 2.05, 8.31], [1.11, 4.5, 8.26], [-4.76, 5.98, 8.51], [2.39, 3.46, 8.86], [3.43, 4.88, 8.97], [-5.74, 7.48, 9.02], [1.85, 3.39, 10.5], [0.47, 0.88, 10.36], [3.83, 4.3, 11.8], [-6.24, 6.81, 11.81], [2.4, 3.29, 12.2], [-4.79, 5.79, 12.12], [0.96, 2.27, 12.52], [1.44, 4.77, 12.52], [-5.28, 5.69, 13.9], [2.88, 3.19, 13.9], [1.44, 1.61, 15.28], [0.96, 4.11, 15.28], [-4.8, 5.59, 15.63], [2.4, 3.09, 15.63], [3.35, 4.57, 15.98], [-5.75, 7.07, 15.98], [1.91, 2.99, 17.36], [-9.11, 5.49, 17.36], [-5.75, 8.91, 18.74], [-6.24, 6.41, 18.74], [2.4, 2.89, 19.09], [-4.8, 5.39, 19.09], [0.96, 1.88, 19.44], [1.44, 4.38, 19.44], [-5.28, 5.29, 20.82], [-6.71, 7.79, 20.82], [-8.12, 6.2, 22.21], [0.97, 3.69, 22.22], [-4.77, 5.19, 22.49], [2.42, 2.69, 22.57], [3.38, 4.17, 22.94], [-5.72, 6.66, 22.93], [1.97, 2.57, 24.38], [-9.02, 5.08, 24.22], [-5.79, 8.57, 25.81], [-6.21, 5.98, 25.83], [2.36, 2.49, 26.19], [-9.56, 5.0, 25.84], [0.88, 1.42, 26.44], [1.31, 3.98, 26.45], [-6.83, 7.43, 27.83], [-0.48, 1.12, 6.93], [-3.28, 2.05, 8.31], [-3.69, 4.5, 8.26], [0.03, 0.99, 8.51], [-2.4, 3.46, 8.86], [-1.37, 4.88, 8.97], [-0.94, 2.48, 9.02], [-2.94, 3.39, 10.5], [0.47, 5.88, 10.36], [-0.96, 4.3, 11.8], [-1.44, 1.81, 11.81], [-2.39, 3.29, 12.2], [0.01, 0.79, 12.12], [-3.84, 2.27, 12.52], [-3.35, 4.77, 12.52], [-0.48, 0.69, 13.9], [-1.91, 3.19, 13.9], [1.44, 6.61, 15.28], [-3.84, 4.11, 15.28], [-0.0, 0.59, 15.63], [-2.4, 3.09, 15.63], [-1.44, 4.57, 15.98], [-0.96, 2.07, 15.98], [-2.88, 2.99, 17.36], [0.48, 5.49, 17.36], [-0.96, 3.91, 18.74], [-1.44, 1.41, 18.74], [-2.4, 2.89, 19.09], [-0.0, 0.4, 19.09], [0.96, 6.87, 19.44], [-3.35, 4.38, 19.44], [-0.48, 0.3, 20.82], [-1.91, 2.8, 20.82], [1.47, 6.2, 22.2], [-3.82, 3.69, 22.22], [0.02, 0.19, 22.49], [-2.37, 2.69, 22.56], [-1.41, 4.17, 22.93], [-0.93, 1.66, 22.93], [-2.85, 2.6, 24.37], [0.58, 5.08, 24.21], [-1.01, 3.58, 25.8], [-1.44, 0.97, 25.69], [-2.43, 2.47, 26.16], [0.02, 5.0, 25.83], [0.88, 6.42, 26.42], [-3.49, 3.96, 26.5], [-1.94, 2.31, 27.78], [-1.83, 2.16, 43.47], [-2.47, 4.45, 42.11], [-4.06, 2.75, 40.76], [-1.81, 1.96, 38.13], [-2.45, 4.26, 36.79], [-4.05, 2.57, 35.44], [-1.78, 1.77, 32.81], [-2.43, 4.06, 31.48], [-4.05, 2.38, 30.13], [-3.75, 9.16, 43.47], [0.41, 1.46, 42.11], [3.61, 4.75, 40.76], [-3.73, 8.95, 38.13], [0.43, 1.26, 36.79], [3.63, 4.57, 35.44], [-3.73, 8.77, 32.82], [0.45, 1.07, 31.47], [3.67, 4.37, 30.11], [2.01, 3.16, 43.47], [1.37, 5.45, 42.11], [-0.23, 3.75, 40.76], [2.02, 2.95, 38.13], [1.39, 5.26, 36.79], [-0.21, 3.57, 35.44], [2.04, 2.78, 32.81], [1.41, 5.07, 31.47], [-0.18, 3.38, 30.12], [-0.87, 6.16, 43.47], [-6.3, 3.45, 42.11], [-3.1, 6.75, 40.76], [-0.85, 5.95, 38.13], [-1.49, 8.26, 36.79], [-3.09, 6.57, 35.44], [-0.82, 5.76, 32.82], [-1.48, 8.06, 31.5], [-3.08, 6.34, 30.15], [-4.71, 5.16, 43.47], [-5.34, 7.45, 42.11], [-6.94, 5.75, 40.76], [-4.69, 4.95, 38.13], [-5.33, 7.26, 36.79], [-6.92, 5.57, 35.44], [-4.68, 4.77, 32.81], [-5.32, 7.06, 31.48], [-6.9, 5.33, 30.13]], "relaxed_positions_A": [[-0.48, 6.12, 6.93], [-3.28, 7.04, 8.31], [-8.48, 4.5, 8.26], [0.03, 5.98, 8.51], [-2.4, 8.46, 8.86], [-6.16, 4.88, 8.97], [-0.94, 7.48, 9.02], [-2.94, 8.39, 10.5], [-4.33, 5.88, 10.36], [-5.76, 4.3, 11.8], [-1.44, 6.81, 11.81], [-2.39, 8.29, 12.2], [0.01, 5.79, 12.12], [-3.84, 7.27, 12.52], [-8.15, 4.77, 12.52], [-0.48, 5.69, 13.9], [-1.91, 8.19, 13.9], [-3.35, 6.61, 15.28], [-3.84, 9.11, 15.28], [0.0, 5.59, 15.63], [-2.4, 8.09, 15.63], [-6.24, 4.57, 15.98], [-0.96, 7.07, 15.98], [-2.88, 7.99, 17.36], [-4.31, 5.49, 17.36], [-5.75, 3.91, 18.74], [-1.44, 6.41, 18.74], [-2.4, 7.89, 19.09], [0.0, 5.39, 19.09], [-3.84, 6.87, 19.44], [-8.15, 4.38, 19.44], [-0.48, 5.29, 20.82], [-1.91, 7.79, 20.82], [-3.34, 6.22, 22.18], [-3.83, 8.7, 22.18], [0.01, 5.19, 22.51], [-2.39, 7.69, 22.58], [-6.22, 4.18, 22.9], [-0.94, 6.67, 22.9], [-2.87, 7.59, 24.32], [-4.22, 5.12, 24.22], [-5.78, 3.62, 25.59], [-1.45, 5.99, 25.66], [-2.38, 7.52, 26.12], [-4.75, 5.02, 25.87], [-3.84, 6.43, 26.41], [-3.46, 8.98, 26.42], [-1.75, 7.51, 27.67], [-5.28, 6.12, 6.93], [1.52, 2.05, 8.31], [1.11, 4.5, 8.26], [-4.76, 5.98, 8.51], [2.39, 3.46, 8.86], [3.43, 4.88, 8.97], [-5.74, 7.48, 9.02], [1.85, 3.39, 10.5], [0.47, 0.88, 10.36], [3.83, 4.3, 11.8], [-6.24, 6.81, 11.81], [2.4, 3.29, 12.2], [-4.79, 5.79, 12.12], [0.96, 2.27, 12.52], [1.44, 4.77, 12.52], [-5.28, 5.69, 13.9], [2.88, 3.19, 13.9], [1.44, 1.61, 15.28], [0.96, 4.11, 15.28], [-4.8, 5.59, 15.63], [2.4, 3.09, 15.63], [3.35, 4.57, 15.98], [-5.75, 7.07, 15.98], [1.91, 2.99, 17.36], [-9.11, 5.49, 17.36], [-5.75, 8.91, 18.74], [-6.24, 6.41, 18.74], [2.4, 2.89, 19.09], [-4.8, 5.39, 19.09], [0.96, 1.88, 19.44], [1.44, 4.38, 19.44], [-5.28, 5.29, 20.82], [-6.71, 7.79, 20.82], [-8.13, 6.21, 22.2], [0.97, 3.7, 22.19], [-4.78, 5.2, 22.51], [2.4, 2.69, 22.59], [3.37, 4.17, 22.9], [-5.73, 6.68, 22.9], [1.96, 2.58, 24.35], [-9.05, 5.08, 24.22], [-5.8, 8.58, 25.75], [-6.2, 6.01, 25.76], [2.37, 2.5, 26.19], [-9.58, 5.01, 25.88], [0.9, 1.43, 26.41], [1.31, 3.98, 26.41], [-6.76, 7.42, 27.8], [-0.48, 1.12, 6.93], [-3.28, 2.05, 8.31], [-3.69, 4.5, 8.26], [0.03, 0.99, 8.51], [-2.4, 3.46, 8.86], [-1.37, 4.88, 8.97], [-0.94, 2.48, 9.02], [-2.94, 3.39, 10.5], [0.47, 5.88, 10.36], [-0.96, 4.3, 11.8], [-1.44, 1.81, 11.81], [-2.39, 3.29, 12.2], [0.01, 0.79, 12.12], [-3.84, 2.27, 12.52], [-3.35, 4.77, 12.52], [-0.48, 0.69, 13.9], [-1.91, 3.19, 13.9], [1.44, 6.61, 15.28], [-3.84, 4.11, 15.28], [0.0, 0.59, 15.63], [-2.4, 3.09, 15.63], [-1.44, 4.57, 15.98], [-0.96, 2.07, 15.98], [-2.88, 2.99, 17.36], [0.48, 5.49, 17.36], [-0.96, 3.91, 18.74], [-1.44, 1.41, 18.74], [-2.4, 2.89, 19.09], [0.0, 0.4, 19.09], [0.96, 6.87, 19.44], [-3.35, 4.38, 19.44], [-0.48, 0.3, 20.82], [-1.91, 2.8, 20.82], [1.46, 6.21, 22.19], [-3.83, 3.7, 22.2], [0.01, 0.19, 22.51], [-2.39, 2.69, 22.59], [-1.43, 4.18, 22.9], [-0.94, 1.67, 22.9], [-2.86, 2.6, 24.34], [0.53, 5.08, 24.22], [-1.03, 3.58, 25.75], [-1.44, 0.99, 25.65], [-2.43, 2.47, 26.17], [0.0, 5.0, 25.87], [0.88, 6.42, 26.38], [-3.48, 3.96, 26.46], [-1.91, 2.29, 27.75], [-1.8, 2.16, 43.36], [-2.44, 4.45, 41.99], [-4.04, 2.75, 40.64], [-1.79, 1.95, 38.02], [-2.42, 4.26, 36.67], [-4.02, 2.57, 35.32], [-1.76, 1.79, 32.76], [-2.42, 4.09, 31.45], [-4.05, 2.41, 30.09], [-3.72, 9.16, 43.36], [0.44, 1.45, 41.99], [3.64, 4.75, 40.64], [-3.7, 8.95, 38.02], [0.45, 1.26, 36.67], [3.65, 4.57, 35.32], [-3.72, 8.8, 32.76], [0.47, 1.1, 31.41], [3.7, 4.41, 30.03], [2.03, 3.16, 43.36], [1.4, 5.45, 41.99], [-0.2, 3.75, 40.64], [2.05, 2.95, 38.02], [1.41, 5.26, 36.67], [-0.18, 3.57, 35.32], [2.06, 2.8, 32.75], [1.43, 5.1, 31.42], [-0.16, 3.44, 30.05], [-0.84, 6.16, 43.36], [-6.28, 3.45, 41.99], [-3.08, 6.75, 40.64], [-0.83, 5.95, 38.02], [-1.46, 8.26, 36.67], [-3.06, 6.57, 35.32], [-0.8, 5.77, 32.78], [-1.47, 8.07, 31.47], [-3.08, 6.36, 30.1], [-4.68, 5.16, 43.36], [-5.32, 7.45, 41.99], [-6.91, 5.75, 40.64], [-4.66, 4.95, 38.02], [-5.3, 7.26, 36.67], [-6.9, 5.57, 35.32], [-4.66, 4.78, 32.77], [-5.3, 7.08, 31.43], [-6.87, 5.33, 30.07]], "largest_force_eV_per_A": 0.066}, "notes_on_the_results": {"warnings": ["AlF₃'s bare levels, and so the dipole, are those of its partly filled plane, and may be far from a real surface's. So may the line-up, where the crystals hardly bond."]}, "run_times": ["structure search with the learned potential PET-MAD and D3 (189 atoms): 743 s on 16 vCPUs (AMD EPYC).", "r²SCAN+rVV10 potentials and edges of a bulk crystal in our DFT code (8 atoms): 9 s on 16 vCPUs (AMD EPYC).", "HSE06 band edges of a bulk crystal in our DFT code (8 atoms): 10 s on 16 vCPUs (Intel Xeon).", "r²SCAN+rVV10 relaxation of a slab in our DFT code, 3 runs (45 to 189 atoms): 67 to 763 s each on 16 vCPUs (AMD EPYC, Intel Xeon).", "r²SCAN+rVV10 single point of a slab in our DFT code (189 atoms): 212 s on 60 vCPUs (AMD EPYC).", "r²SCAN+rVV10 single point of a slab in our DFT code, 2 runs (45 to 144 atoms): 72 to 141 s each on 16 vCPUs (AMD EPYC)."]}